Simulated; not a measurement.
{"material": "P-3m1 La₂O₂Se(0001) on C2/c ZnSiO₃(100)", "family": "junctions of semiconductors and insulators", "design": {"substrate": "ZnSiO3", "film": "La2O2Se", "fit": 1}, "method": "One abrupt interface between two stoichiometric slabs in vacuum, at 0 K, with the film strained to the substrate. Indices are on the axes of each space group's standard setting. Each crystal was relaxed beforehand in r²SCAN+rVV10 in VASP. The learned potential PET-MAD ranked its faces and endings, and with D3 chose the arrangement, and but for magnetic metals and some other magnets set the film's thinning and inner displacements and each slab's far face, which DFT holds as they are. r²SCAN+rVV10 in our DFT code (PAW, 480 eV, dipole correction) relaxed up to 6 Å on each side of the interface, and the same atoms of each slab alone, for up to three pairs of endings. The values are those of the pair with the highest work of separation less the cost of its two cuts, which is the potential's less what the bare slabs gain in DFT. Band edges are those of the unstrained bulk crystals in HSE06, plus any spin–orbit shift from r²SCAN in VASP, lined up by the atoms' potentials in each slab's middle, and followed to the interface along any field there.", "check_against_measurements": {"summary": "The valence offsets were compared with published measurements on 103 pairs, whatever face was measured, and the conduction offsets on 40, many of them derived from measured gaps. They were 0.91 and 0.93 eV off (root mean square). Half of the valence offsets were within 0.38 eV, but 19 missed by over 1 eV, and the worst by 3.9 eV. Sorted afterwards, those with a face that is said to be made neutral by a partly filled plane, or with a warning of a field, did no better than predicting no change, and those with a gap of over 6 eV were about 1.2 eV off. The work and the dipole are unchecked. About a fifth of the library was added after this comparison: most of its magnets, ordered alloys and semimetals, every crystal of over 24 atoms, and those with Pr, Nd or a noble gas.", "properties": {"valence offset": {"bar": "missed, with a mean error in a change of 0.92 eV, against a bar of 0.35 and 1.76 for predicting no change", "least_change_taken_as_resolved": "0.95 eV"}, "conduction offset": {"bar": "missed, with a mean error in a change of 0.70 eV, against a bar of 0.35 and 1.42 for predicting no change", "least_change_taken_as_resolved": "0.95 eV"}}}, "warnings": ["Nothing tests how far the two crystals would react in time, or whether this interface could be grown. Other faces, endings or oxygen contents can give very different values."], "caution": "Some of these results are doubtful; see the notes after them.", "substrate": {"formula": "ZnSiO3", "space_group": "C2/c", "lattice_lengths_A": [9.714, 9.108, 5.284], "face": "(100)", "cells_in_the_ending": 1, "outer_planes_before_relaxing": "Zn₂, O₆ at 1.2 Å, Si₂ at 1.8 Å, Si₂ at 2.8 Å (the cut goes through a plane of Zn₄, and leaves it partly filled, with Zn₂)", "on_the_relaxed_bare_face": "each element's outermost atom lies at a depth of 0.0 Å for Zn, 0.3 Å for O and 1.0 Å for Si", "hse06_gap_eV": 5.55, "r2scan_rvv10_gap_without_spin_orbit_coupling_eV": 4.15, "spin_orbit_coupling_included": true, "bare_ionisation_energy_eV": 7.98, "bare_electron_affinity_eV": 2.43}, "film": {"formula": "La2O2Se", "space_group": "P-3m1", "lattice_lengths_A": [4.074, 4.074, 7.153], "face": "(0001)", "cells_in_the_ending": 1, "outer_planes_before_relaxing": "O, La at 0.6 Å, Se at 2.7 Å", "on_the_relaxed_bare_face": "each element's outermost atom lies at a depth of 0.0 Å for O, 0.6 Å for La and 2.7 Å for Se", "note": "The lattice lengths are the unstrained crystal's, and the bare levels the strained film's.", "hse06_gap_eV": 3.26, "r2scan_rvv10_gap_without_spin_orbit_coupling_eV": 2.71, "spin_orbit_coupling_included": true, "bare_ionisation_energy_eV": 4.86, "bare_electron_affinity_eV": 1.6}, "fit": "7 cells of La₂O₂Se(0001) on 2 of ZnSiO₃(100), with [1-540] along [01-1], in 96.3 Å² and 265 atoms; the film is strained by −2.0% and −2.4% in the plane and +1.9% along its normal", "values": {"valence_offset_eV": 2.75, "conduction_offset_eV": 0.46, "work_of_separation_J_per_m2": 1.33, "shortest_distance_across_A": 1.87, "interface_dipole_eV": -0.37, "alignment": "staggered (type II), with the lower conduction edge in ZnSiO₃ and the higher valence edge in La₂O₂Se"}, "standard_errors": {}, "definitions": {"valence_offset_eV": "The film's valence edge less the substrate's.", "conduction_offset_eV": "The film's conduction edge less the substrate's.", "work_of_separation_J_per_m2": "The energy to part the interface into two relaxed slabs, with the film still strained.", "shortest_distance_across_A": "The shortest distance between an atom of the substrate and one of the film.", "interface_dipole_eV": "How far joining raises the film's levels against the substrate's, from where a common vacuum level puts them."}, "search": ["the learned potential PET-MAD, with D3's dispersion, relaxed 32 placings, and has a work of separation of 1.44 J/m² for this one", "ZnSiO₃ ends, before relaxing and in one cell of its face, in Zn₂, O₆ at 1.2 Å, Si₂ at 1.8 Å, Si₂ at 2.8 Å (the cut goes through a plane of Zn₄, and leaves it partly filled, with Zn₂)", "La₂O₂Se ends, before relaxing and in one cell of its face, in O, La at 0.6 Å, Se at 2.7 Å"], "other_endings": [], "bonding": "shortest distance across 1.87 Å (O–Zn, the film's atom first); contacts within 1.17 times their covalent radii and 0.7 Å of both atoms' shortest: O–Zn 4.2 per nm² at 1.87–1.98 Å, La–O 6.2 per nm² at 2.54–3.13 Å", "structure": {"cell_A": [[5.284, 9.108, 0.0], [-5.284, 9.108, 0.0], [0.0, 0.0, 51.84]], "symbols": "Zn Zn O O O O O O Si Si Si Si O O O O O O Zn Zn Zn Zn O O O O O O Si Si Si Si O O O O O O Zn Zn Zn Zn O O O O O O Si Si Si Si O O O O O O Zn Zn Zn Zn O O O O O O Si Si Si Si O O O O O O Zn Zn Zn Zn O O O O O O Si Si Si Si O O O O O O Zn Zn Zn Zn O O O O O O Si Si Si Si O O O O O O Zn Zn Zn Zn O O O O O O Si Si Si Si O O O O O O Zn Zn Zn Zn O O O O O O Si Si Si Si O O O O O O Zn Zn O La Se La O O La Se La O O La Se La O O La Se La O O La Se La O O La Se La O O La Se La O O La Se La O O La Se La O O La Se La O O La Se La O O La Se La O O La Se La O O La Se La O O La Se La O O La Se La O O La Se La O O La Se La O O La Se La O O La Se La O O La Se La O", "substrate_atoms": 160, "positions_from_the_learned_potential_A": [[-0.11, 10.02, 6.56], [0.04, 15.67, 6.89], [0.85, 2.44, 6.89], [3.46, 6.56, 6.85], [-1.91, 9.93, 7.03], [0.7, 8.33, 7.09], [-1.24, 13.2, 7.18], [1.33, 5.0, 7.14], [0.3, 3.71, 7.62], [2.95, 5.25, 7.59], [-1.97, 9.9, 8.61], [0.71, 8.4, 8.73], [-0.45, 9.47, 9.18], [2.2, 8.81, 9.19], [0.36, 3.78, 9.25], [2.96, 5.3, 9.23], [-2.36, 11.28, 9.38], [0.28, 6.93, 9.29], [1.37, 5.46, 10.43], [-1.28, 12.66, 10.39], [1.35, 2.39, 10.39], [-1.31, 15.77, 10.36], [2.46, 6.9, 11.5], [-0.18, 11.31, 11.5], [-0.29, 14.43, 11.52], [-2.93, 12.89, 11.52], [0.68, 8.85, 11.69], [-1.96, 9.36, 11.69], [2.15, 8.33, 12.18], [-0.49, 9.88, 12.18], [-0.3, 14.44, 13.15], [-2.94, 12.89, 13.15], [1.17, 4.81, 13.65], [-1.47, 13.41, 13.65], [2.14, 8.34, 13.82], [-0.5, 9.88, 13.82], [-0.61, 15.87, 13.83], [-3.25, 11.46, 13.83], [-2.16, 10.05, 14.94], [0.48, 8.16, 14.94], [3.12, 6.95, 14.94], [0.48, 2.15, 14.94], [-1.08, 11.46, 16.04], [1.56, 6.76, 16.04], [-3.83, 9.88, 16.06], [4.09, 8.34, 16.06], [2.42, 4.3, 16.23], [-0.22, 13.92, 16.23], [-1.39, 12.89, 16.72], [1.25, 5.33, 16.72], [-3.84, 9.88, 17.69], [4.09, 8.33, 17.69], [-2.37, 9.36, 18.18], [0.27, 8.85, 18.18], [-1.41, 12.88, 18.35], [1.22, 5.32, 18.35], [1.11, 2.19, 18.4], [3.79, 6.9, 18.36], [-0.44, 14.58, 19.4], [-3.09, 12.71, 19.42], [-0.46, 11.47, 19.43], [2.19, 6.77, 19.36], [0.75, 6.92, 20.55], [-1.99, 11.3, 20.56], [-2.11, 14.45, 20.5], [0.61, 3.79, 20.66], [4.29, 9.08, 20.81], [-3.61, 9.24, 20.59], [0.43, 8.24, 21.43], [-2.19, 9.82, 21.17], [3.18, 5.63, 22.07], [0.69, 3.91, 22.27], [-0.62, 14.15, 22.66], [1.9, 4.91, 22.77], [0.15, 7.87, 22.99], [-2.27, 9.73, 22.78], [3.18, 7.1, 22.71], [1.17, 2.6, 23.09], [-0.21, 15.98, 23.48], [-2.03, 11.52, 23.48], [-0.11, 0.92, 6.56], [0.04, 6.56, 6.89], [0.85, 11.55, 6.89], [-1.83, 6.56, 6.85], [3.38, 9.93, 7.03], [-4.59, 8.33, 7.09], [-1.24, 4.09, 7.18], [1.33, 14.11, 7.14], [0.3, 12.82, 7.62], [-2.33, 5.25, 7.59], [3.31, 9.9, 8.61], [-4.58, 8.4, 8.73], [4.83, 9.47, 9.18], [-3.08, 8.81, 9.19], [0.36, 12.88, 9.25], [-2.33, 5.3, 9.23], [2.93, 11.28, 9.38], [0.28, 16.04, 9.29], [1.37, 14.57, 10.43], [-1.28, 3.56, 10.39], [1.35, 11.49, 10.39], [-1.31, 6.66, 10.36], [-2.83, 6.9, 11.5], [-0.18, 2.2, 11.5], [-0.29, 5.33, 11.52], [2.35, 12.89, 11.52], [-4.6, 8.85, 11.69], [3.32, 9.36, 11.69], [-3.14, 8.33, 12.18], [4.79, 9.88, 12.18], [-0.3, 5.33, 13.15], [2.35, 12.89, 13.15], [1.17, 13.92, 13.65], [-1.47, 4.3, 13.65], [-3.14, 8.34, 13.82], [4.78, 9.88, 13.82], [-0.61, 6.76, 13.83], [2.04, 11.46, 13.83], [3.12, 10.05, 14.94], [0.48, 17.27, 14.94], [-2.16, 6.95, 14.94], [0.48, 11.26, 14.94], [-1.08, 2.35, 16.04], [-3.72, 6.76, 16.04], [1.45, 9.88, 16.06], [-1.19, 8.34, 16.06], [2.42, 13.41, 16.23], [-0.22, 4.81, 16.23], [-1.39, 3.78, 16.72], [1.25, 14.44, 16.72], [1.45, 9.88, 17.69], [-1.2, 8.33, 17.69], [2.91, 9.36, 18.18], [-5.01, 8.85, 18.18], [-1.41, 3.8, 18.37], [1.26, 14.43, 18.36], [1.13, 11.3, 18.39], [-1.51, 6.93, 18.42], [-0.43, 5.54, 19.5], [2.17, 12.71, 19.46], [-0.46, 2.41, 19.49], [-3.07, 6.68, 19.52], [0.59, 16.01, 20.58], [3.24, 11.36, 20.56], [-2.06, 5.37, 20.72], [0.43, 12.91, 20.54], [-0.94, 8.87, 20.75], [1.63, 9.33, 21.21], [-4.86, 8.39, 21.17], [3.08, 10.01, 21.46], [-2.16, 5.05, 22.32], [0.4, 12.86, 22.16], [-0.76, 4.35, 22.83], [1.92, 13.11, 22.62], [-4.71, 8.44, 22.81], [3.36, 10.26, 23.04], [-2.48, 6.27, 23.32], [-0.19, 11.62, 22.95], [-1.78, 8.02, 23.51], [-0.02, 1.12, 23.45], [2.76, 11.08, 45.28], [-0.26, 1.54, 44.71], [3.51, 8.91, 42.6], [2.76, 11.09, 40.49], [-0.26, 1.54, 39.84], [2.76, 11.08, 38.05], [-0.26, 1.54, 37.4], [3.51, 8.92, 35.3], [2.76, 11.09, 33.2], [-0.26, 1.54, 32.55], [2.76, 11.08, 30.75], [-0.28, 1.54, 30.09], [3.47, 8.94, 27.95], [2.69, 11.04, 25.47], [-0.16, 1.44, 25.35], [-0.26, 13.68, 45.28], [2.01, 13.25, 44.71], [0.49, 11.52, 42.6], [-0.26, 13.69, 40.49], [2.01, 13.26, 39.84], [-0.26, 13.69, 38.05], [2.01, 13.25, 37.4], [0.5, 11.52, 35.3], [-0.26, 13.69, 33.2], [2.01, 13.26, 32.55], [-0.26, 13.69, 30.75], [2.02, 13.25, 30.11], [0.55, 11.53, 28.04], [-0.25, 13.63, 26.02], [1.92, 13.21, 25.47], [-1.76, 5.88, 45.28], [0.5, 5.45, 44.71], [-1.02, 3.71, 42.6], [-1.77, 5.88, 40.49], [0.5, 5.45, 39.84], [-1.77, 5.88, 38.05], [0.5, 5.45, 37.4], [-1.01, 3.71, 35.3], [-1.77, 5.88, 33.2], [0.5, 5.45, 32.55], [-1.77, 5.88, 30.75], [0.5, 5.44, 30.06], [-1.06, 3.68, 27.98], [-1.83, 5.83, 25.87], [0.4, 5.49, 25.32], [-4.78, 8.48, 45.28], [-2.52, 8.05, 44.71], [1.25, 15.42, 42.6], [-4.79, 8.48, 40.49], [-2.52, 8.05, 39.84], [-4.78, 8.48, 38.05], [-2.52, 8.05, 37.4], [1.25, 15.42, 35.3], [-4.79, 8.48, 33.2], [-2.52, 8.05, 32.55], [-4.78, 8.48, 30.75], [-2.51, 8.05, 30.11], [1.27, 15.39, 28.06], [-4.73, 8.5, 26.21], [-2.42, 8.16, 25.39], [-1.01, 9.78, 45.28], [1.25, 9.35, 44.71], [-0.26, 7.61, 42.6], [-1.01, 9.78, 40.49], [1.25, 9.35, 39.84], [-1.01, 9.78, 38.05], [1.25, 9.35, 37.4], [-0.26, 7.62, 35.3], [-1.01, 9.78, 33.2], [1.25, 9.35, 32.55], [-1.01, 9.78, 30.75], [1.25, 9.33, 30.07], [-0.27, 7.58, 28.03], [-0.93, 9.79, 26.15], [1.15, 9.38, 25.3], [1.25, 3.28, 45.28], [-1.77, 11.95, 44.71], [-3.28, 10.21, 42.6], [1.25, 3.28, 40.49], [-1.77, 11.95, 39.84], [1.25, 3.28, 38.05], [-1.77, 11.95, 37.4], [-3.28, 10.22, 35.3], [1.25, 3.28, 33.2], [-1.77, 11.95, 32.55], [1.25, 3.28, 30.75], [-1.77, 11.98, 30.11], [-3.27, 10.28, 28.08], [1.17, 3.4, 25.98], [-1.9, 11.94, 25.34], [2.01, 7.18, 45.28], [-1.01, 15.86, 44.71], [2.76, 5.01, 42.6], [2.01, 7.18, 40.49], [-1.01, 15.86, 39.84], [2.01, 7.18, 38.05], [-1.01, 15.86, 37.4], [2.76, 5.01, 35.3], [2.01, 7.18, 33.2], [-1.01, 15.86, 32.55], [2.01, 7.18, 30.75], [-1.03, 15.87, 30.07], [2.76, 5.05, 27.98], [1.78, 7.24, 24.78], [-0.71, 15.83, 25.28]], "relaxed_positions_A": [[-0.11, 10.02, 6.56], [0.04, 15.67, 6.89], [0.85, 2.44, 6.89], [3.46, 6.56, 6.85], [-1.91, 9.93, 7.03], [0.7, 8.33, 7.09], [-1.24, 13.2, 7.18], [1.33, 5.0, 7.14], [0.3, 3.71, 7.62], [2.95, 5.25, 7.59], [-1.97, 9.9, 8.61], [0.71, 8.4, 8.73], [-0.45, 9.47, 9.18], [2.2, 8.81, 9.19], [0.36, 3.78, 9.25], [2.96, 5.3, 9.23], [-2.36, 11.28, 9.38], [0.28, 6.93, 9.29], [1.37, 5.46, 10.43], [-1.28, 12.66, 10.39], [1.35, 2.39, 10.39], [-1.31, 15.77, 10.36], [2.46, 6.9, 11.5], [-0.18, 11.31, 11.5], [-0.29, 14.43, 11.52], [-2.93, 12.89, 11.52], [0.68, 8.85, 11.69], [-1.96, 9.36, 11.69], [2.15, 8.33, 12.18], [-0.49, 9.88, 12.18], [-0.3, 14.44, 13.15], [-2.94, 12.89, 13.15], [1.17, 4.81, 13.65], [-1.47, 13.41, 13.65], [2.14, 8.34, 13.82], [-0.5, 9.88, 13.82], [-0.61, 15.87, 13.83], [-3.25, 11.46, 13.83], [-2.16, 10.05, 14.94], [0.48, 8.16, 14.94], [3.12, 6.95, 14.94], [0.48, 2.15, 14.94], [-1.08, 11.46, 16.04], [1.56, 6.76, 16.04], [-3.83, 9.88, 16.06], [4.09, 8.34, 16.06], [2.42, 4.3, 16.23], [-0.22, 13.92, 16.23], [-1.39, 12.89, 16.72], [1.25, 5.33, 16.72], [-3.84, 9.88, 17.69], [4.09, 8.33, 17.69], [-2.37, 9.36, 18.18], [0.27, 8.85, 18.18], [-1.41, 12.88, 18.34], [1.23, 5.32, 18.35], [1.11, 2.2, 18.38], [3.79, 6.9, 18.34], [-0.42, 14.6, 19.42], [-3.08, 12.69, 19.44], [-0.44, 11.48, 19.44], [2.2, 6.76, 19.37], [0.76, 6.91, 20.56], [-1.98, 11.28, 20.54], [-2.1, 14.45, 20.5], [0.62, 3.8, 20.65], [4.27, 9.05, 20.81], [-3.63, 9.28, 20.59], [0.42, 8.24, 21.44], [-2.2, 9.81, 21.17], [3.19, 5.63, 22.07], [0.69, 3.9, 22.27], [-0.61, 14.15, 22.66], [1.92, 4.88, 22.76], [0.15, 7.87, 22.99], [-2.27, 9.73, 22.78], [3.18, 7.1, 22.69], [1.17, 2.57, 23.06], [-0.23, 16.0, 23.49], [-2.05, 11.52, 23.47], [-0.11, 0.92, 6.56], [0.04, 6.56, 6.89], [0.85, 11.55, 6.89], [-1.83, 6.56, 6.85], [3.38, 9.93, 7.03], [-4.59, 8.33, 7.09], [-1.24, 4.09, 7.18], [1.33, 14.11, 7.14], [0.3, 12.82, 7.62], [-2.33, 5.25, 7.59], [3.31, 9.9, 8.61], [-4.58, 8.4, 8.73], [4.83, 9.47, 9.18], [-3.08, 8.81, 9.19], [0.36, 12.88, 9.25], [-2.33, 5.3, 9.23], [2.93, 11.28, 9.38], [0.28, 16.04, 9.29], [1.37, 14.57, 10.43], [-1.28, 3.56, 10.39], [1.35, 11.49, 10.39], [-1.31, 6.66, 10.36], [-2.83, 6.9, 11.5], [-0.18, 2.2, 11.5], [-0.29, 5.33, 11.52], [2.35, 12.89, 11.52], [-4.6, 8.85, 11.69], [3.32, 9.36, 11.69], [-3.14, 8.33, 12.18], [4.79, 9.88, 12.18], [-0.3, 5.33, 13.15], [2.35, 12.89, 13.15], [1.17, 13.92, 13.65], [-1.47, 4.3, 13.65], [-3.14, 8.34, 13.82], [4.78, 9.88, 13.82], [-0.61, 6.76, 13.83], [2.04, 11.46, 13.83], [3.12, 10.05, 14.94], [0.48, 17.27, 14.94], [-2.16, 6.95, 14.94], [0.48, 11.26, 14.94], [-1.08, 2.35, 16.04], [-3.72, 6.76, 16.04], [1.45, 9.88, 16.06], [-1.19, 8.34, 16.06], [2.42, 13.41, 16.23], [-0.22, 4.81, 16.23], [-1.39, 3.78, 16.72], [1.25, 14.44, 16.72], [1.45, 9.88, 17.69], [-1.2, 8.33, 17.69], [2.91, 9.36, 18.18], [-5.01, 8.85, 18.18], [-1.41, 3.79, 18.36], [1.26, 14.44, 18.35], [1.13, 11.3, 18.37], [-1.51, 6.92, 18.4], [-0.41, 5.55, 19.53], [2.19, 12.69, 19.49], [-0.45, 2.42, 19.49], [-3.05, 6.67, 19.53], [0.62, 16.02, 20.57], [3.25, 11.34, 20.56], [-2.06, 5.34, 20.7], [0.44, 12.93, 20.52], [-0.97, 8.83, 20.75], [1.61, 9.33, 21.19], [-4.86, 8.39, 21.17], [3.07, 10.0, 21.47], [-2.16, 5.04, 22.32], [0.39, 12.87, 22.16], [-0.76, 4.35, 22.81], [1.92, 13.1, 22.61], [-4.71, 8.45, 22.81], [3.35, 10.24, 23.04], [-2.49, 6.28, 23.29], [-0.22, 11.62, 22.89], [-1.78, 8.02, 23.51], [-0.05, 1.12, 23.46], [2.78, 11.07, 45.31], [-0.24, 1.53, 44.73], [3.53, 8.9, 42.62], [2.78, 11.07, 40.52], [-0.24, 1.53, 39.86], [2.78, 11.07, 38.07], [-0.24, 1.53, 37.42], [3.53, 8.9, 35.32], [2.78, 11.07, 33.22], [-0.24, 1.53, 32.57], [2.78, 11.07, 30.78], [-0.26, 1.52, 30.12], [3.5, 8.91, 27.98], [2.72, 11.02, 25.63], [-0.16, 1.43, 25.37], [-0.24, 13.67, 45.31], [2.03, 13.24, 44.73], [0.51, 11.5, 42.62], [-0.24, 13.67, 40.52], [2.02, 13.24, 39.86], [-0.24, 13.67, 38.07], [2.02, 13.24, 37.42], [0.51, 11.51, 35.32], [-0.24, 13.67, 33.22], [2.02, 13.24, 32.57], [-0.24, 13.67, 30.78], [2.03, 13.24, 30.15], [0.56, 11.51, 28.05], [-0.23, 13.63, 26.04], [1.95, 13.2, 25.47], [-1.75, 5.86, 45.31], [0.52, 5.43, 44.73], [-1.0, 3.69, 42.62], [-1.75, 5.87, 40.52], [0.51, 5.44, 39.86], [-1.75, 5.87, 38.07], [0.51, 5.43, 37.42], [-1.0, 3.7, 35.32], [-1.75, 5.87, 33.22], [0.51, 5.44, 32.57], [-1.75, 5.87, 30.78], [0.51, 5.43, 30.1], [-1.04, 3.67, 27.99], [-1.8, 5.81, 25.89], [0.44, 5.46, 25.32], [-4.77, 8.47, 45.31], [-2.5, 8.04, 44.73], [1.27, 15.41, 42.62], [-4.77, 8.47, 40.52], [-2.51, 8.04, 39.86], [-4.77, 8.47, 38.07], [-2.51, 8.04, 37.42], [1.27, 15.41, 35.32], [-4.77, 8.47, 33.22], [-2.51, 8.04, 32.57], [-4.77, 8.47, 30.78], [-2.49, 8.04, 30.14], [1.29, 15.37, 28.07], [-4.73, 8.48, 26.23], [-2.41, 8.14, 25.38], [-0.99, 9.77, 45.31], [1.27, 9.34, 44.73], [-0.24, 7.6, 42.62], [-1.0, 9.77, 40.52], [1.27, 9.34, 39.86], [-0.99, 9.77, 38.07], [1.27, 9.34, 37.42], [-0.24, 7.6, 35.32], [-1.0, 9.77, 33.22], [1.27, 9.34, 32.57], [-0.99, 9.77, 30.78], [1.27, 9.32, 30.11], [-0.25, 7.56, 28.03], [-0.93, 9.77, 26.17], [1.18, 9.36, 25.34], [1.27, 3.26, 45.31], [-1.75, 11.94, 44.73], [-3.26, 10.2, 42.62], [1.27, 3.26, 40.52], [-1.75, 11.94, 39.86], [1.27, 3.26, 38.07], [-1.75, 11.94, 37.42], [-3.26, 10.21, 35.32], [1.27, 3.26, 33.22], [-1.75, 11.94, 32.57], [1.27, 3.26, 30.78], [-1.75, 11.96, 30.14], [-3.25, 10.26, 28.09], [1.2, 3.38, 26.02], [-1.87, 11.94, 25.33], [2.03, 7.17, 45.31], [-0.99, 15.84, 44.73], [2.78, 5.0, 42.62], [2.02, 7.17, 40.52], [-1.0, 15.85, 39.86], [2.03, 7.17, 38.07], [-1.0, 15.84, 37.42], [2.78, 5.0, 35.32], [2.02, 7.17, 33.22], [-1.0, 15.85, 32.57], [2.03, 7.17, 30.78], [-1.01, 15.85, 30.11], [2.78, 5.03, 28.0], [1.81, 7.23, 24.83], [-0.75, 15.83, 25.27]], "largest_force_eV_per_A": 0.062}, "notes_on_the_results": {"warnings": ["ZnSiO₃'s bare levels, and so the dipole, are those of its partly filled plane, and may be far from a real surface's. So may the line-up, where the crystals hardly bond.", "The joined cell has rearranged, moving an atom of Zn in ZnSiO₃ by 1.8 Å, and another search could end elsewhere."]}, "run_times": ["structure search with the learned potential PET-MAD and D3 (265 atoms): 967 s on 16 vCPUs (AMD EPYC).", "r²SCAN+rVV10 potentials and edges of a bulk crystal in our DFT code, 2 runs (5 to 20 atoms): 5 to 7 s each on 16 vCPUs (AMD EPYC).", "HSE06 band edges of a bulk crystal in our DFT code, 2 runs (5 to 20 atoms): 7 to 13 s each on 16 vCPUs (AMD EPYC).", "r²SCAN+rVV10 relaxation of a slab in our DFT code, 3 runs (105 to 265 atoms): 124 to 1,549 s each on 16 vCPUs (AMD EPYC).", "r²SCAN+rVV10 single point of a slab in our DFT code, 3 runs (105 to 265 atoms): 41 to 300 s each on 16 vCPUs (AMD EPYC, Intel Xeon)."]}